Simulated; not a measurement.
{"property": "how strain changes a point defect's energies", "host": "silicon", "formula": "Si", "defect": "B on a site of Si paired with S on a site of Si", "symbol": "B_Si–S_Si", "method": "Plane-wave PAW DFT, in a supercell of 256 sites with one k-point away from Γ, Gaussian smearing of 0.01 eV and no symmetry, at 0 K and without vibrations, dispersion or spin–orbit coupling. Each charge starts from its own lowest site, structure and spin, which a search of many sites, rebonded shapes and random moves had found in r²SCAN and HSE06, without strain and with an older build. HSE06 relaxed the atoms to 0.005 eV/Å without strain, and to 0.01 at each strain of the series. DD-r²SCAN and r²SCAN each moved the atoms again, without strain. Each method has its own lattice and elastic constants, and its cutoff's middle is 390 eV in HSE06, 450 eV in DD-r²SCAN and 450 eV in r²SCAN. DD-r²SCAN is a dielectric-dependent global hybrid on r²SCAN, whose 8.5% of exact exchange is the inverse of r²SCAN's optical permittivity. G₀W₀ gives only the slope of the host's gap, on r²SCAN's orbitals and lattice and among 6×6×6 k-points, and warned that its gap or screening isn't converged. Each relaxed cell was searched for lower electronic states, with an open shell's net spin held. A strained one starts from the unstrained structure and magnetic order, so another form may come lower under strain. Dipoles come from the stress less the perfect supercell's, averaged over the defect's own symmetry. Charged formation energies have Kumagai and Oba's correction, with r²SCAN's static permittivity and its slope in the strain. Their dipoles take the band edge's own slope, in place of the program's estimated offset.", "known_error": "Against measurements, and as a share of their mean size, HSE06 missed the volumes of 12 dopants in Si, Ge, GaAs and diamond by 20% on average, the pressure shifts of 16 levels in Si, Ge, GaAs and InP by 19%, and the traceless dipoles of 6 defects in Si and diamond by 26%, with every clear sign right. Most of those levels' shifts are largely the band's own. No other host was checked, and so no oxide or nitride.", "definitions": "Strain and stress are positive in tension. The conventional cell's a lies along x and its b in the plane of x and y, and tensors are listed as xx, yy, zz, yz, xz and xy. The elastic dipole is minus the formation energy's slope in the strain, with the atoms' chemical potentials fixed. The relaxation volume is that energy's slope in the pressure, where 1 Å³ is 6.24 meV/GPa. It's the crystal's change of volume at a fixed number of sites. An atom's listed neighbours are only its nearest, and may leave out bonds that are over about a tenth longer. A charged defect's values depend on where its electrons go, and have the Fermi level tied to the valence band's top unless they name the conduction band. Where a strain splits either edge, dipoles and slopes take its mean, while the series takes the highest valence state and the lowest conduction one. Under biaxial strain the crystal is a film on the named plane with a free face, and under uniaxial stress a bar along the named direction with free sides, both by linear elasticity. Slopes are for the printed orientation under each equivalent plane or direction. The series takes at each sign the one that lowers the energy most, as if the defect could turn. Each charge is oriented and turned by itself, so the difference of two charges' printed slopes needn't be a level's.", "notes": [], "host_crystal": {"space_group": "Fd-3m", "a_b_c_Å": {"HSE06": [5.439, 5.439, 5.439], "DD-r²SCAN": [5.438, 5.438, 5.438], "r²SCAN": [5.444, 5.444, 5.444]}, "volume_per_atom_Å3": {"HSE06": 20.11, "DD-r²SCAN": 20.1, "r²SCAN": 20.17}, "bulk_modulus_GPa": {"HSE06": 98, "DD-r²SCAN": 99, "r²SCAN": 97}, "elastic_constants_in_HSE06_GPa": {"C11": 169, "C12": 63, "C44": 81}, "band_gap_eV": {"HSE06": 1.14, "DD-r²SCAN": 1.13, "r²SCAN": 0.77}, "gap_under_pressure_meV_per_GPa": {"HSE06": -17.8, "DD-r²SCAN": -17.0, "r²SCAN": -17.7, "G₀W₀": -15.4}, "dipole_to_add_per_unit_charge_for_the_conduction_band_in_HSE06_eV": [-1.7, -1.7, -1.7, 0.0, 0.0, 0.0]}, "states": [{"charge": 1, "net_spin_μB": 0, "structure_in_HSE06": {"point_group_within_0.04_Å": "3m", "in_words": "One S has 3 Si at 2.33 Å, and lies on a site of Si, which in the perfect crystal has 4 neighbours at a mean 2.35 Å. One B has 3 Si at 2.04 Å, and lies 0.51 Å from a site of Si, which in the perfect crystal has 4 neighbours at a mean 2.35 Å.", "nearest_atoms_Å": ["B -0.86 0.86 0.86", "S 0.86 -0.86 -0.86", "Si 0.64 1.84 1.84", "Si -1.84 1.84 -0.64", "Si -1.84 -0.64 1.84", "Si -0.52 -2.18 -2.18", "Si 2.18 0.52 -2.18", "Si 2.18 -2.18 0.52"]}, "Bader_charges_and_volumes_in_HSE06": "S -1.30 e and 27.4 Å³; B -1.51 e and 19.8 Å³", "elastic_dipole_eV": {"HSE06": [-7.1, -7.1, -7.1, 3.7, -3.7, -3.7], "DD-r²SCAN": [-7.0, -7.0, -7.0, 3.8, -3.8, -3.8], "r²SCAN": [-6.8, -6.8, -6.8, 3.7, -3.7, -3.7]}, "relaxation_volume_Å3": {"HSE06": -11.6, "DD-r²SCAN": -11.3, "r²SCAN": -11.3}, "relaxation_volume_with_the_Fermi_level_at_the_conduction_band_Å3": {"HSE06": -14.4, "DD-r²SCAN": -14.0, "r²SCAN": -14.1}, "slopes_of_the_formation_energy": {"meV_per_%_of_biaxial_strain": {"(0 0 1), (0 1 0), (1 0 0)": {"HSE06": 89, "DD-r²SCAN": 88, "r²SCAN": 86}}, "meV_per_%_of_strain_under_uniaxial_stress": {"[1 1 0], [1 0 1], [0 1 -1]": {"HSE06": 81, "DD-r²SCAN": 81, "r²SCAN": 79}, "[1 -1 0], [1 0 -1], [0 1 1]": {"HSE06": 2, "DD-r²SCAN": 1, "r²SCAN": 1}}}}, {"charge": 0, "net_spin_μB": 1, "structure_in_HSE06": {"point_group_within_0.04_Å": "3m", "in_words": "One S has 3 Si at 2.32 Å, and lies 0.15 Å from a site of Si, which in the perfect crystal has 4 neighbours at a mean 2.35 Å. One B has 3 Si at 2.01 Å, and lies 0.55 Å from a site of Si, which in the perfect crystal has 4 neighbours at a mean 2.35 Å. The largest moments, in μB, are 0.27 on B.", "nearest_atoms_Å": ["B -0.88 0.88 0.88", "S 0.88 -0.88 -0.88", "Si 0.61 1.84 1.84", "Si -1.84 1.84 -0.61", "Si -1.84 -0.61 1.84", "Si -0.51 -2.19 -2.19", "Si 2.19 0.52 -2.19", "Si 2.19 -2.19 0.52"]}, "Bader_charges_and_volumes_in_HSE06": "S -1.30 e and 27.3 Å³; B -1.68 e and 20.3 Å³", "elastic_dipole_eV": {"HSE06": [-7.8, -7.8, -7.8, 4.5, -4.5, -4.5], "DD-r²SCAN": [-7.6, -7.6, -7.6, 4.6, -4.6, -4.6], "r²SCAN": [-7.6, -7.6, -7.6, 4.3, -4.3, -4.3]}, "relaxation_volume_Å3": {"HSE06": -12.7, "DD-r²SCAN": -12.4, "r²SCAN": -12.5}, "slopes_of_the_formation_energy": {"meV_per_%_of_biaxial_strain": {"(0 0 1), (0 1 0), (1 0 0)": {"HSE06": 98, "DD-r²SCAN": 97, "r²SCAN": 96}}, "meV_per_%_of_strain_under_uniaxial_stress": {"[1 1 0], [1 0 1], [0 1 -1]": {"HSE06": 94, "DD-r²SCAN": 94, "r²SCAN": 91}, "[1 -1 0], [1 0 -1], [0 1 1]": {"HSE06": -2, "DD-r²SCAN": -4, "r²SCAN": -1}}}}], "levels": [{"transition": "(+1/0)", "above_the_valence_band_eV": {"HSE06": 0.84, "DD-r²SCAN": 0.74, "r²SCAN": 0.51}, "growth_of_its_distance_from_the_valence_band_meV_per_GPa": {"HSE06": -7, "DD-r²SCAN": -7, "r²SCAN": -8}, "growth_of_its_distance_from_the_conduction_band_meV_per_GPa": {"HSE06": -11, "DD-r²SCAN": -10, "r²SCAN": -10}}], "agreement_of_the_methods": "Each of the defect's volumes and slopes has 3 methods. Of the 9 that aren't close to zero, they agree on every sign, and their range is a median 3% of the largest size. They agree on the order of the charges' volumes.", "series_in_HSE06": {"hydrostatic_pressure": {"volume_change_%": [-1.5, 0.0, 1.5], "pressure_GPa": [1.52, 0.0, -1.42], "band_gap_eV": [1.109, 1.136, 1.162], "charge_+1": {"change_in_formation_energy_meV": [-111, 0, 101], "the_same_at_the_conduction_band_meV": [-138, 0, 127], "mean_distance_from_S_to_its_3_nearest_Si_Å": [2.32, 2.328, 2.337], "mean_distance_from_B_to_its_3_nearest_Si_Å": [2.036, 2.044, 2.053]}, "charge_0": {"change_in_formation_energy_meV": [-122, 0, 112], "mean_distance_from_S_to_its_3_nearest_Si_Å": [2.311, 2.32, 2.33], "mean_distance_from_B_to_its_3_nearest_Si_Å": [2.004, 2.013, 2.021]}, "(+1/0)_above_the_valence_band_eV": [0.824, 0.835, 0.846]}, "biaxial_strain_on_(0 0 1)_unless_another_is_named": {"strain_%": [-2.0, -1.0, 0.0, 1.0, 2.0], "stress_GPa": [-3.92, -1.9, 0.0, 1.8, 3.49], "volume_change_per_unit_strain": 1.26, "band_gap_eV": [0.89, 1.015, 1.136, 0.965, 0.799], "rise_of_the_valence_top_beyond_its_mean_slope_meV": [97, 46, 0, 86, 169], "what_spin–orbit_coupling_would_add_to_that_rise_meV": [0, 0, 0, -14, -16], "charge_+1": {"change_in_formation_energy_meV": [-111, -50, 0, 167, 317], "the_same_at_the_conduction_band_meV": [-357, -171, 0, -4, -20], "mean_distance_from_S_to_its_3_nearest_Si_Å": [2.314, 2.321, 2.328, 2.335, 2.343], "mean_distance_from_B_to_its_3_nearest_Si_Å": [2.029, 2.036, 2.044, 2.051, 2.059]}, "charge_0": {"change_in_formation_energy_meV": [-238, -108, 0, 87, 155], "mean_distance_from_S_to_its_3_nearest_Si_Å": [2.306, 2.313, 2.32, 2.329, 2.338], "mean_distance_from_B_to_its_3_nearest_Si_Å": [2.001, 2.006, 2.013, 2.02, 2.028]}, "(+1/0)_above_the_valence_band_eV": [0.708, 0.777, 0.835, 0.756, 0.673]}, "uniaxial_stress_along_[1 1 0]_unless_another_is_named": {"strain_%": [-1.0, 0.0, 1.0], "stress_GPa": [-1.76, 0.0, 1.7], "volume_change_per_unit_strain": 0.59, "band_gap_eV": [1.027, 1.136, 1.048], "rise_of_the_valence_top_beyond_its_mean_slope_meV": [74, 0, 40], "what_spin–orbit_coupling_would_add_to_that_rise_meV": [-13, 0, -5], "charge_+1": {"direction": ["[1 1 0]", null, "[1 -1 0]"], "change_in_formation_energy_meV": [-8, 0, 36], "the_same_at_the_conduction_band_meV": [-117, 0, -52], "mean_distance_from_S_to_its_3_nearest_Si_Å": [2.32, 2.328, 2.327], "mean_distance_from_B_to_its_3_nearest_Si_Å": [2.037, 2.044, 2.044]}, "charge_0": {"direction": ["[1 1 0]", null, "[1 -1 0]"], "change_in_formation_energy_meV": [-97, 0, -9], "mean_distance_from_S_to_its_3_nearest_Si_Å": [2.312, 2.32, 2.319], "mean_distance_from_B_to_its_3_nearest_Si_Å": [2.007, 2.013, 2.013]}, "(+1/0)_above_the_valence_band_eV": [0.747, 0.835, 0.79]}}, "run_times": ["HSE06 relaxation and search for lower states of the perfect supercell, in the DFT code (256 atoms): 30 s on one H200.", "HSE06 relaxation and search for lower states, in the DFT code, 2 runs (256 atoms): 38 to 50 s each on one H100.", "HSE06 relaxations and searches for lower states under strain of the perfect supercell, in the DFT code, 2 runs (256 atoms): 59 to 105 s each on one H100.", "HSE06 relaxations and searches for lower states under strain of the perfect supercell, in the DFT code, 2 runs (256 atoms): 61 to 65 s each on one H200.", "HSE06 relaxations and searches for lower states under strain, in the DFT code, 2 runs (256 atoms): 288 to 292 s each on one H100.", "DD-r²SCAN relaxation and search for lower states of the perfect supercell, in the DFT code (256 atoms): 47 s on one H200.", "DD-r²SCAN relaxation and search for lower states, in the DFT code, 2 runs (256 atoms): 48 to 59 s each on one H100.", "r²SCAN relaxation and search for lower states of the perfect supercell, in the DFT code (256 atoms): 158 s on 16 vCPUs (AMD EPYC).", "r²SCAN relaxation and search for lower states, in the DFT code, 2 runs (256 atoms): 125 to 387 s each on 16 vCPUs (AMD EPYC, AMD EPYC 9755)."]}